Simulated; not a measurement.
{"formula": "NaAu(NO3)4", "space_group": "P2_1/c", "property": "Bader charges", "method": {"name": "r²SCAN, with Bader's analysis of the density", "program": "our DFT code", "known_error": "In our tests on over 100 crystals, our DFT code's and VASP's mean charges of an element differed by 0.01 e in the median, and by about 0.3 e at most, in perchlorates, where our DFT code's match a calculation with all the electrons."}, "notes": ["Sites are numbered by element in the order of the structure's list, and are given only where an element's atoms differ by 0.05 e or more.", "A Bader charge is not an oxidation state: in a salt it's usually smaller, and in an alloy it also counts how the atoms share the space.", "Our own script averages the atoms' charges, and gives any maximum of the density on a bond between two like atoms of a non-metal or metalloid to those atoms.", "The values leave out spin–orbit coupling.", "The remaining notes are on the crystal's structure and ground state.", "In our tests on compounds of Rh, Ir, Pd, Pt or Au with oxygen or a halogen, the gap in r²SCAN was typically 30 to 50% narrower than HSE06's, which may itself be too wide."], "values": {"mean_charges_e": {"Na": 0.92, "Au": 1.32, "N": 0.9, "O": -0.49}, "charges_of_unlike_sites_e": {"O1": -0.46, "O2": -0.49, "O3": -0.5, "O4": -0.52, "O5": -0.51, "O6": -0.46}, "mean_basin_volumes_Å3": {"Na": 9.5, "Au": 18.3, "N": 5.8, "O": 15.3}}, "structure": {"cell": {"a": 8.511, "b": 6.432, "c": 10.187, "beta": 120.55}, "sites": [["Na", "2a", 0, 0, 0], ["Au", "2d", 0.5, 0, 0.5], ["N", "4e", 0.1781, 0.247, 0.3249], ["N", "4e", 0.3168, 0.6295, 0.153], ["O", "4e", 0.0478, 0.1962, 0.705], ["O", "4e", 0.2023, 0.729, 0.1645], ["O", "4e", 0.2157, 0.2002, 0.9528], ["O", "4e", 0.2864, 0.1126, 0.3083], ["O", "4e", 0.326, 0.6759, 0.0287], ["O", "4e", 0.4177, 0.0014, 0.7413]], "relaxed_in": "r²SCAN", "starting_structure": "a guess, made by putting other elements into another crystal's structure, and relaxing or resizing it with learned potentials"}, "ground_state": {"method": "r²SCAN", "program": "our DFT code", "energy_above_hull_meV_per_atom": 0, "magnetic_order": "none"}, "notes_on_the_results": {"notes": ["The basins leave out 2% of the cell, where the density is under 0.001 electrons per bohr³."]}, "run_times": {"this_property": ["Our DFT code, r²SCAN single point with Bader charges (36 atoms, 90 k-points): 26 s on 16 vCPUs (Intel Xeon)."]}}